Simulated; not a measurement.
{"material": "Pmc2₁ ScAlN₂(010) [wurtzite (10-10)] on F-43m TiNiSn(110)", "family": "junctions of semiconductors and insulators", "design": {"substrate": "TiNiSn", "film": "ScAlN2", "fit": 1}, "method": "One abrupt interface between two stoichiometric slabs in vacuum, at 0 K, with the film strained to the substrate. Indices are on the axes of each space group's standard setting. Each crystal was relaxed beforehand in r²SCAN+rVV10 in VASP. The learned potential PET-MAD ranked its faces and endings, and with D3 chose the arrangement, and but for magnetic metals and some other magnets set the film's thinning and inner displacements and each slab's far face, which DFT holds as they are. r²SCAN+rVV10 in our DFT code (PAW, 480 eV, dipole correction) relaxed up to 6 Å on each side of the interface, and the same atoms of each slab alone, for up to three pairs of endings. The values are those of the pair with the highest work of separation less the cost of its two cuts, which is the potential's less what the bare slabs gain in DFT. Band edges are those of the unstrained bulk crystals in HSE06, plus any spin–orbit shift from r²SCAN in VASP, lined up by the atoms' potentials in each slab's middle, and followed to the interface along any field there.", "check_against_measurements": {"summary": "The valence offsets were compared with published measurements on 103 pairs, whatever face was measured, and the conduction offsets on 40, many of them derived from measured gaps. They were 0.91 and 0.93 eV off (root mean square). Half of the valence offsets were within 0.38 eV, but 19 missed by over 1 eV, and the worst by 3.9 eV. Sorted afterwards, those with a face that is said to be made neutral by a partly filled plane, or with a warning of a field, did no better than predicting no change, and those with a gap of over 6 eV were about 1.2 eV off. The work and the dipole are unchecked. About a fifth of the library was added after this comparison: most of its magnets, ordered alloys and semimetals, every crystal of over 24 atoms, and those with Pr, Nd or a noble gas.", "properties": {"valence offset": {"bar": "missed, with a mean error in a change of 0.92 eV, against a bar of 0.35 and 1.76 for predicting no change", "least_change_taken_as_resolved": "0.95 eV"}, "conduction offset": {"bar": "missed, with a mean error in a change of 0.70 eV, against a bar of 0.35 and 1.42 for predicting no change", "least_change_taken_as_resolved": "0.95 eV"}}}, "known_limit": "Our DFT code often warns that a k-mesh, which is shifted off Γ, lacks the crystal's symmetry. For 107 bulk crystals with that warning, the HSE06 gaps were within 0.1 eV of VASP's. Its effect on the slabs is untested.", "warnings": ["Under this face, ScAlN₂'s ordered cell has planes with unlike shares of Sc and Al, where a random alloy's are alike. So its bare levels and the values belong to this ordering and ending, and needn't be the alloy's.", "ScAlN₂ is a small ordered cell, which stands for a crystal whose mixed atoms are usually disordered. Its gap and band edges may differ from a random one's by a few tenths of an eV.", "Nothing tests how far the two crystals would react in time, or whether this interface could be grown. Other faces, endings or oxygen contents can give very different values."], "caution": "Some of these results are doubtful; see the notes after them.", "substrate": {"formula": "TiNiSn", "space_group": "F-43m", "lattice_lengths_A": [5.893, 5.893, 5.893], "face": "(110)", "cells_in_the_ending": 1, "outer_planes_before_relaxing": "TiNiSn, TiNiSn at 2.1 Å", "on_the_relaxed_bare_face": "each element's outermost atom lies at a depth of 0.0 Å for Sn, 0.3 Å for Ti and 0.3 Å for Ni", "hse06_gap_eV": 0.6, "r2scan_rvv10_gap_without_spin_orbit_coupling_eV": 0.54, "spin_orbit_coupling_included": true, "bare_ionisation_energy_eV": 4.87, "bare_electron_affinity_eV": 4.27}, "film": {"formula": "ScAlN2", "space_group": "Pmc2_1", "lattice_lengths_A": [3.322, 5.916, 4.934], "face": "(010)", "cells_in_the_ending": 1, "outer_planes_before_relaxing": "ScN, AlN at 1.0 Å, AlN at 2.8 Å", "on_the_relaxed_bare_face": "each element's outermost atom lies at a depth of 0.0 Å for Sc, 0.0 Å for N and 0.9 Å for Al", "note": "The lattice lengths are the unstrained crystal's, and the bare levels the strained film's.", "hse06_gap_eV": 4.21, "r2scan_rvv10_gap_without_spin_orbit_coupling_eV": 3.37, "spin_orbit_coupling_included": false, "bare_ionisation_energy_eV": 4.62, "bare_electron_affinity_eV": 0.42}, "fit": "3 cells of ScAlN₂(010) on 2 of TiNiSn(110), with [10-1] along [001], in 49.1 Å² and 162 atoms; the film is strained by +2.4% and −2.5% in the plane and +0.2% along its normal", "values": {"valence_offset_eV": -2.02, "conduction_offset_eV": 1.59, "work_of_separation_J_per_m2": 2.17, "shortest_distance_across_A": 1.94, "interface_dipole_eV": -2.26, "alignment": "straddling (type I), with the lower conduction edge in TiNiSn and the higher valence edge in TiNiSn"}, "standard_errors": {}, "definitions": {"valence_offset_eV": "The film's valence edge less the substrate's.", "conduction_offset_eV": "The film's conduction edge less the substrate's.", "work_of_separation_J_per_m2": "The energy to part the interface into two relaxed slabs, with the film still strained.", "shortest_distance_across_A": "The shortest distance between an atom of the substrate and one of the film.", "interface_dipole_eV": "How far joining raises the film's levels against the substrate's, from where a common vacuum level puts them."}, "search": ["the learned potential PET-MAD, with D3's dispersion, relaxed 32 placings, and has a work of separation of 2.32 J/m² for this one", "TiNiSn ends, before relaxing and in one cell of its face, in TiNiSn, TiNiSn at 2.1 Å", "ScAlN₂ ends, before relaxing and in one cell of its face, in ScN, AlN at 1.0 Å, AlN at 2.8 Å", "ScAlN₂'s indices are on its ordered cell's axes, and its (010) is the (10-10) face of its parent wurtzite"], "other_endings": [], "bonding": "shortest distance across 1.94 Å (N–Ti, the film's atom first); contacts within 1.17 times their covalent radii and 0.7 Å of both atoms' shortest: N–Ti 2.0 per nm² at 1.94 Å, N–Ni 2.0 per nm² at 2.04 Å, N–Sn 2.0 per nm² at 2.31 Å, Sc–Ni 2.0 per nm² at 2.53 Å, Sc–Sn 2.0 per nm² at 2.81 Å, Sc–Ti 2.0 per nm² at 3.06 Å", "structure": {"cell_A": [[0.0, 5.893, 0.0], [-8.334, 0.0, 0.0], [0.0, 0.0, 60.48]], "symbols": "Ti Ni Sn Ti Ni Sn Ti Ni Sn Ti Ni Sn Ti Ni Sn Ti Ni Sn Ti Ni Sn Ti Ni Sn Ti Ni Sn Ti Ni Sn Ti Ni Sn Ti Ni Sn Ti Ni Sn Ti Ni Sn Ti Ni Sn Ti Ni Sn Ti Ni Sn Ti Ni Sn Ti Ni Sn Ti Ni Sn Ti Ni Sn Ti Ni Sn Sc N Al N N Al N Sc Sc N Al N N Al N Sc Sc N Al N N Al N Sc Sc N Al N N Al N Sc Sc N Al N N Al N Sc Sc N Al N N Al N Sc Sc N Al N N Al N Sc Sc N Al N N Al N Sc Sc N Al N N Al N Sc Sc N Al N N Al N Sc Sc N Al N N Al N Sc Sc N Al N N Al N Sc", "substrate_atoms": 66, "positions_from_the_learned_potential_A": [[-4.17, 5.79, 8.15], [-2.08, 4.35, 8.13], [-4.17, 2.87, 7.86], [-2.08, 2.94, 10.05], [-4.17, 1.46, 10.08], [-2.08, 0.01, 10.12], [-4.17, 0.0, 12.18], [-2.08, 4.42, 12.18], [-4.17, 2.95, 12.16], [-2.08, 2.95, 14.24], [-4.17, 1.47, 14.24], [-2.08, 0.0, 14.24], [-4.17, 0.0, 16.32], [-2.08, 4.42, 16.32], [-4.17, 2.95, 16.32], [-2.08, 2.95, 18.41], [-4.17, 1.47, 18.41], [-2.08, 0.0, 18.41], [-4.17, 0.0, 20.49], [-2.08, 4.42, 20.49], [-4.17, 2.95, 20.49], [-2.08, 2.95, 22.58], [-4.17, 1.47, 22.58], [-2.08, 0.0, 22.58], [-4.19, 0.01, 24.62], [-2.08, 4.4, 24.61], [-4.19, 2.96, 24.64], [-2.04, 2.97, 26.67], [-4.19, 1.52, 26.69], [-2.18, 0.06, 26.61], [-3.92, 0.08, 29.18], [-2.05, 4.45, 28.6], [-4.13, 3.05, 28.64], [-8.33, 5.79, 8.15], [-6.25, 4.35, 8.13], [-8.33, 2.87, 7.86], [-6.25, 2.94, 10.05], [-8.33, 1.46, 10.08], [-6.25, 0.01, 10.12], [-8.33, 0.0, 12.18], [-6.25, 4.42, 12.18], [-0.0, 2.95, 12.16], [-6.25, 2.95, 14.24], [0.0, 1.47, 14.24], [-6.25, 0.0, 14.24], [0.0, 0.0, 16.32], [-6.25, 4.42, 16.32], [0.0, 2.95, 16.32], [-6.25, 2.95, 18.41], [0.0, 1.47, 18.41], [-6.25, 0.0, 18.41], [0.0, 0.0, 20.49], [-6.25, 4.42, 20.49], [0.0, 2.95, 20.49], [-6.25, 2.95, 22.58], [0.0, 1.47, 22.58], [-6.25, 0.0, 22.58], [-8.3, 5.88, 24.69], [-6.25, 4.44, 24.7], [-8.31, 2.94, 24.64], [-6.33, 2.95, 26.82], [-8.31, 1.43, 26.72], [-6.11, 5.85, 26.85], [-0.03, 5.53, 28.35], [-6.35, 4.44, 29.19], [-0.16, 2.69, 29.04], [-3.69, 0.53, 52.62], [-2.11, 4.19, 52.6], [-3.71, 3.51, 51.77], [-4.82, 5.08, 51.63], [-3.44, 3.12, 49.94], [-2.35, 1.58, 49.83], [-3.54, 0.32, 48.93], [-2.28, 4.43, 48.88], [-3.67, 0.51, 46.8], [-2.15, 4.25, 46.75], [-3.73, 3.55, 45.83], [-4.82, 5.09, 45.72], [-3.43, 3.13, 44.04], [-2.34, 1.59, 43.93], [-3.54, 0.32, 43.02], [-2.28, 4.44, 42.96], [-3.67, 0.51, 40.87], [-2.15, 4.25, 40.82], [-3.73, 3.55, 39.91], [-4.82, 5.09, 39.8], [-3.43, 3.13, 38.11], [-2.34, 1.59, 38.01], [-3.54, 0.32, 37.09], [-2.28, 4.44, 37.04], [-3.68, 0.5, 34.97], [-2.16, 4.23, 34.9], [-3.73, 3.52, 34.0], [-4.81, 5.07, 33.87], [-3.44, 3.04, 32.21], [-2.36, 1.49, 32.06], [-3.57, 0.23, 31.09], [-2.2, 4.25, 31.12], [-6.46, 4.46, 52.62], [-4.89, 2.23, 52.6], [-6.49, 1.54, 51.77], [-7.6, 3.12, 51.63], [-6.21, 1.16, 49.94], [-5.13, 5.51, 49.83], [-6.32, 4.25, 48.93], [-5.06, 2.47, 48.88], [-6.45, 4.44, 46.8], [-4.93, 2.29, 46.75], [-6.51, 1.58, 45.83], [-7.6, 3.12, 45.72], [-6.21, 1.16, 44.04], [-5.12, 5.51, 43.93], [-6.32, 4.25, 43.02], [-5.06, 2.47, 42.96], [-6.45, 4.44, 40.87], [-4.93, 2.29, 40.82], [-6.51, 1.58, 39.91], [-7.6, 3.12, 39.8], [-6.21, 1.16, 38.11], [-5.12, 5.51, 38.01], [-6.32, 4.25, 37.09], [-5.06, 2.47, 37.04], [-6.44, 4.45, 34.98], [-4.93, 2.28, 34.91], [-6.52, 1.59, 34.03], [-7.61, 3.13, 33.92], [-6.22, 1.19, 32.23], [-5.14, 5.55, 32.11], [-6.36, 4.34, 31.22], [-5.15, 2.6, 31.21], [-0.91, 2.5, 52.62], [-7.66, 0.26, 52.6], [-0.93, 5.47, 51.77], [-2.04, 1.15, 51.63], [-0.66, 5.09, 49.94], [-7.9, 3.55, 49.83], [-0.76, 2.29, 48.93], [-7.83, 0.5, 48.88], [-0.89, 2.47, 46.8], [-7.71, 0.32, 46.75], [-0.95, 5.51, 45.83], [-2.04, 1.16, 45.72], [-0.66, 5.09, 44.04], [-7.9, 3.55, 43.93], [-0.76, 2.29, 43.02], [-7.84, 0.51, 42.96], [-0.89, 2.47, 40.87], [-7.71, 0.32, 40.82], [-0.95, 5.51, 39.91], [-2.04, 1.16, 39.8], [-0.66, 5.09, 38.11], [-7.9, 3.55, 38.01], [-0.76, 2.29, 37.09], [-7.84, 0.51, 37.04], [-0.91, 2.46, 34.97], [-7.71, 0.32, 34.9], [-0.97, 5.5, 34.02], [-2.06, 1.14, 33.86], [-0.69, 5.09, 32.22], [-7.9, 3.56, 32.15], [-0.72, 2.28, 31.23], [-7.79, 0.45, 31.18]], "relaxed_positions_A": [[-4.17, 5.79, 8.15], [-2.08, 4.35, 8.13], [-4.17, 2.87, 7.86], [-2.08, 2.94, 10.05], [-4.17, 1.46, 10.08], [-2.08, 0.01, 10.12], [-4.17, 0.0, 12.18], [-2.08, 4.42, 12.18], [-4.17, 2.95, 12.16], [-2.08, 2.95, 14.24], [-4.17, 1.47, 14.24], [-2.08, 0.0, 14.24], [-4.17, 0.0, 16.32], [-2.08, 4.42, 16.32], [-4.17, 2.95, 16.32], [-2.08, 2.95, 18.41], [-4.17, 1.47, 18.41], [-2.08, 0.0, 18.41], [-4.17, 0.0, 20.49], [-2.08, 4.42, 20.49], [-4.17, 2.95, 20.49], [-2.08, 2.95, 22.58], [-4.17, 1.47, 22.58], [-2.08, 0.0, 22.58], [-4.18, 0.02, 24.61], [-2.08, 4.41, 24.61], [-4.2, 2.98, 24.64], [-2.04, 2.96, 26.66], [-4.17, 1.54, 26.67], [-2.18, 0.05, 26.63], [-3.88, 0.07, 29.22], [-2.03, 4.46, 28.62], [-4.1, 3.03, 28.66], [-8.33, 5.79, 8.15], [-6.25, 4.35, 8.13], [-8.33, 2.87, 7.86], [-6.25, 2.94, 10.05], [-8.33, 1.46, 10.08], [-6.25, 0.01, 10.12], [-8.33, 0.0, 12.18], [-6.25, 4.42, 12.18], [-0.0, 2.95, 12.16], [-6.25, 2.95, 14.24], [0.0, 1.47, 14.24], [-6.25, 0.0, 14.24], [0.0, 0.0, 16.32], [-6.25, 4.42, 16.32], [0.0, 2.95, 16.32], [-6.25, 2.95, 18.41], [0.0, 1.47, 18.41], [-6.25, 0.0, 18.41], [0.0, 0.0, 20.49], [-6.25, 4.42, 20.49], [0.0, 2.95, 20.49], [-6.25, 2.95, 22.58], [0.0, 1.47, 22.58], [-6.25, 0.0, 22.58], [-8.31, 5.89, 24.7], [-6.26, 4.45, 24.71], [-8.31, 2.95, 24.65], [-6.34, 2.95, 26.85], [-8.3, 1.42, 26.74], [-6.05, 5.87, 26.86], [0.02, 5.44, 28.28], [-6.36, 4.43, 29.22], [-0.2, 2.66, 29.03], [-3.71, 0.5, 52.65], [-2.13, 4.16, 52.63], [-3.73, 3.47, 51.8], [-4.84, 5.05, 51.66], [-3.45, 3.09, 49.97], [-2.37, 1.55, 49.86], [-3.56, 0.29, 48.96], [-2.3, 4.4, 48.92], [-3.69, 0.48, 46.83], [-2.17, 4.22, 46.78], [-3.75, 3.52, 45.86], [-4.84, 5.06, 45.75], [-3.45, 3.09, 44.07], [-2.36, 1.55, 43.96], [-3.56, 0.29, 43.05], [-2.3, 4.41, 43.0], [-3.69, 0.48, 40.91], [-2.17, 4.22, 40.85], [-3.75, 3.52, 39.94], [-4.84, 5.06, 39.83], [-3.45, 3.09, 38.15], [-2.36, 1.55, 38.04], [-3.56, 0.29, 37.12], [-2.3, 4.41, 37.07], [-3.69, 0.48, 34.98], [-2.17, 4.21, 34.94], [-3.75, 3.5, 34.02], [-4.83, 5.05, 33.9], [-3.45, 3.02, 32.25], [-2.37, 1.48, 32.07], [-3.59, 0.21, 31.13], [-2.21, 4.24, 31.14], [-6.48, 4.43, 52.65], [-4.91, 2.2, 52.63], [-6.51, 1.51, 51.8], [-7.62, 3.09, 51.66], [-6.23, 1.12, 49.97], [-5.15, 5.48, 49.86], [-6.34, 4.22, 48.96], [-5.08, 2.43, 48.92], [-6.46, 4.4, 46.83], [-4.95, 2.26, 46.78], [-6.53, 1.55, 45.86], [-7.62, 3.09, 45.75], [-6.23, 1.13, 44.07], [-5.14, 5.48, 43.96], [-6.34, 4.22, 43.05], [-5.08, 2.44, 43.0], [-6.46, 4.4, 40.91], [-4.95, 2.26, 40.85], [-6.53, 1.55, 39.94], [-7.62, 3.09, 39.83], [-6.23, 1.13, 38.15], [-5.14, 5.48, 38.04], [-6.34, 4.22, 37.12], [-5.08, 2.44, 37.07], [-6.46, 4.41, 34.99], [-4.95, 2.25, 34.94], [-6.54, 1.56, 34.04], [-7.62, 3.1, 33.94], [-6.25, 1.15, 32.25], [-5.16, 5.51, 32.12], [-6.36, 4.28, 31.26], [-5.14, 2.53, 31.23], [-0.93, 2.47, 52.65], [-7.68, 0.23, 52.63], [-0.95, 5.44, 51.8], [-2.06, 1.12, 51.66], [-0.68, 5.05, 49.97], [-7.92, 3.51, 49.86], [-0.78, 2.26, 48.96], [-7.85, 0.47, 48.92], [-0.91, 2.44, 46.83], [-7.72, 0.29, 46.78], [-0.97, 5.48, 45.86], [-2.06, 1.13, 45.75], [-0.68, 5.06, 44.07], [-7.92, 3.52, 43.96], [-0.78, 2.26, 43.05], [-7.85, 0.48, 43.0], [-0.91, 2.44, 40.91], [-7.72, 0.29, 40.85], [-0.97, 5.48, 39.94], [-2.06, 1.13, 39.83], [-0.68, 5.06, 38.15], [-7.92, 3.52, 38.04], [-0.78, 2.26, 37.12], [-7.85, 0.48, 37.07], [-0.92, 2.43, 34.98], [-7.73, 0.29, 34.94], [-0.98, 5.47, 34.04], [-2.07, 1.11, 33.89], [-0.7, 5.06, 32.25], [-7.91, 3.53, 32.16], [-0.73, 2.25, 31.24], [-7.83, 0.41, 31.17]], "largest_force_eV_per_A": 0.07}, "notes_on_the_results": {"warnings": ["The joined cell has next to no gap in r²SCAN, so the offsets depend on how the states there are filled."]}, "run_times": ["structure search with the learned potential PET-MAD and D3 (162 atoms): 231 s on 16 vCPUs (Intel Xeon).", "r²SCAN+rVV10 potentials and edges of a bulk crystal in our DFT code, 2 runs (3 to 8 atoms): 4 to 7 s each on 16 vCPUs (AMD EPYC).", "HSE06 band edges of a bulk crystal in our DFT code, 2 runs (3 to 8 atoms): 5 to 9 s each on 16 vCPUs (AMD EPYC, Intel Xeon).", "r²SCAN+rVV10 relaxation of a slab in our DFT code, 3 runs (66 to 162 atoms): 84 to 1,323 s each on 16 vCPUs (Intel Xeon).", "r²SCAN+rVV10 single point of a slab in our DFT code, 3 runs (66 to 162 atoms): 71 to 480 s each on 16 vCPUs (Intel Xeon)."]}